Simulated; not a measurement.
{"material": "Pnma Sb₂Se₃(100) on P-4m2 HgCdTe₂(100) [zincblende (110)]", "family": "junctions of semiconductors and insulators", "design": {"substrate": "HgCdTe2", "film": "Sb2Se3", "fit": 1}, "method": "One abrupt interface between two stoichiometric slabs in vacuum, at 0 K, with the film strained to the substrate. Indices are on the axes of each space group's standard setting. Each crystal was relaxed beforehand in r²SCAN+rVV10 in VASP. The learned potential PET-MAD ranked its faces and endings, and with D3 chose the arrangement, and but for magnetic metals and some other magnets set the film's thinning and inner displacements and each slab's far face, which DFT holds as they are. r²SCAN+rVV10 in our DFT code (PAW, 480 eV, dipole correction) relaxed up to 6 Å on each side of the interface, and the same atoms of each slab alone, for up to three pairs of endings. The values are those of the pair with the highest work of separation less the cost of its two cuts, which is the potential's less what the bare slabs gain in DFT. Band edges are those of the unstrained bulk crystals in HSE06, plus any spin–orbit shift from r²SCAN in VASP, lined up by the atoms' potentials in each slab's middle, and followed to the interface along any field there.", "check_against_measurements": {"summary": "The valence offsets were compared with published measurements on 103 pairs, whatever face was measured, and the conduction offsets on 40, many of them derived from measured gaps. They were 0.91 and 0.93 eV off (root mean square). Half of the valence offsets were within 0.38 eV, but 19 missed by over 1 eV, and the worst by 3.9 eV. Sorted afterwards, those with a face that is said to be made neutral by a partly filled plane, or with a warning of a field, did no better than predicting no change, and those with a gap of over 6 eV were about 1.2 eV off. The work and the dipole are unchecked. About a fifth of the library was added after this comparison: most of its magnets, ordered alloys and semimetals, every crystal of over 24 atoms, and those with Pr, Nd or a noble gas.", "properties": {"valence offset": {"bar": "missed, with a mean error in a change of 0.92 eV, against a bar of 0.35 and 1.76 for predicting no change", "least_change_taken_as_resolved": "0.95 eV"}, "conduction offset": {"bar": "missed, with a mean error in a change of 0.70 eV, against a bar of 0.35 and 1.42 for predicting no change", "least_change_taken_as_resolved": "0.95 eV"}}}, "warnings": ["Spin–orbit coupling may close or invert HgCdTe₂'s gap, which these edges don't allow for, so they may be out by a few tenths of an eV.", "Under this face, HgCdTe₂'s ordered cell has planes with unlike shares of Hg and Cd, where a random alloy's are alike. So its bare levels and the values belong to this ordering and ending, and needn't be the alloy's.", "HgCdTe₂ is a small ordered cell, which stands for a crystal whose mixed atoms are usually disordered. Its gap and band edges may differ from a random one's by a few tenths of an eV.", "Nothing tests how far the two crystals would react in time, or whether this interface could be grown. Other faces, endings or oxygen contents can give very different values."], "substrate": {"formula": "HgCdTe2", "space_group": "P-4m2", "lattice_lengths_A": [4.609, 4.609, 6.555], "face": "(100)", "cells_in_the_ending": 1, "outer_planes_before_relaxing": "HgTe, CdTe at 2.3 Å", "on_the_relaxed_bare_face": "each element's outermost atom lies at a depth of 0.0 Å for Te, 0.8 Å for Hg and 2.4 Å for Cd", "hse06_gap_eV": 0.43, "r2scan_rvv10_gap_without_spin_orbit_coupling_eV": 0.29, "spin_orbit_coupling_included": true, "bare_ionisation_energy_eV": 5.21, "bare_electron_affinity_eV": 4.78}, "film": {"formula": "Sb2Se3", "space_group": "Pnma", "lattice_lengths_A": [11.993, 3.991, 11.636], "face": "(100)", "cells_in_the_ending": 1, "outer_planes_before_relaxing": "Se, SbSe at 0.9 Å, SbSe at 2.0 Å, SbSe at 3.0 Å", "on_the_relaxed_bare_face": "each element's outermost atom lies at a depth of 0.0 Å for Se and 0.9 Å for Sb", "note": "The lattice lengths are the unstrained crystal's, and the bare levels the strained film's.", "hse06_gap_eV": 1.34, "r2scan_rvv10_gap_without_spin_orbit_coupling_eV": 1.12, "spin_orbit_coupling_included": true, "bare_ionisation_energy_eV": 5.49, "bare_electron_affinity_eV": 4.15}, "fit": "2 cells of Sb₂Se₃(100) on 3 of HgCdTe₂(100), with [010] along [011], in 90.6 Å² and 140 atoms; the film is strained by +0.4% and −2.8% in the plane and +1.6% along its normal", "values": {"valence_offset_eV": -0.18, "conduction_offset_eV": 0.73, "work_of_separation_J_per_m2": 0.19, "shortest_distance_across_A": 3.44, "interface_dipole_eV": 0.1, "alignment": "straddling (type I), with the lower conduction edge in HgCdTe₂ and the higher valence edge in HgCdTe₂"}, "standard_errors": {"valence_offset_eV": 0.18, "conduction_offset_eV": 0.18, "interface_dipole_eV": 0.13, "shortest_distance_across_A": 0.27}, "definitions": {"valence_offset_eV": "The film's valence edge less the substrate's.", "conduction_offset_eV": "The film's conduction edge less the substrate's.", "work_of_separation_J_per_m2": "The energy to part the interface into two relaxed slabs, with the film still strained.", "shortest_distance_across_A": "The shortest distance between an atom of the substrate and one of the film.", "interface_dipole_eV": "How far joining raises the film's levels against the substrate's, from where a common vacuum level puts them.", "standard_errors": "Rough allowances for tied endings, a field in a slab, charge in r²SCAN's bands or a semimetal's gap on the k-mesh. They aren't statistical, and leave out the method's own error."}, "search": ["the learned potential PET-MAD, with D3's dispersion, relaxed 32 placings of 2 pairs of endings, and has a work of separation of 0.20 J/m² for this one", "HgCdTe₂ ends, before relaxing and in one cell of its face, in HgTe, CdTe at 2.3 Å", "Sb₂Se₃ ends, before relaxing and in one cell of its face, in Se, SbSe at 0.9 Å, SbSe at 2.0 Å, SbSe at 3.0 Å", "HgCdTe₂'s indices are on its ordered cell's axes, and its (100) is the (110) face of its parent zincblende"], "other_endings": ["in the same DFT with HgCdTe₂ ending in CdTe, HgTe at 2.3 Å, which ranks 0.00 J/m² behind: valence offset −0.54 eV, conduction offset +0.37 eV, dipole −0.15 eV and work of separation 0.19 J/m², with a bare ionisation energy of 5.10 eV for HgCdTe₂ and Se–Cd nearest across (its joined cell's furthest atom, of Cd, moved 0.74 Å)", "another pair of endings ties with the first, in this ranking or in the potential's alone, so its values could have come first"], "bonding": "shortest distance across 3.44 Å (Se–Te, the film's atom first); contacts within 1.17 times their covalent radii and 0.7 Å of both atoms' shortest: none", "structure": {"cell_A": [[4.609, 6.555, 0.0], [-9.218, 6.555, 0.0], [0.0, 0.0, 60.48]], "symbols": "Cd Te Hg Te Cd Te Hg Te Cd Te Hg Te Cd Te Hg Te Cd Te Hg Te Cd Te Hg Te Cd Te Hg Te Cd Te Hg Te Cd Te Hg Te Cd Te Hg Te Cd Te Hg Te Cd Te Hg Te Cd Te Hg Te Cd Te Hg Te Cd Te Hg Te Se Sb Se Se Sb Sb Se Se Sb Se Se Sb Se Se Sb Sb Se Se Sb Se Se Sb Se Se Sb Sb Se Se Sb Se Se Sb Se Se Sb Sb Se Se Sb Se Se Sb Se Se Sb Sb Se Se Sb Se Se Sb Se Se Sb Sb Se Se Sb Se Se Sb Se Se Sb Sb Se Se Sb Se Se Sb Se Se Sb Sb Se Se Sb Se", "substrate_atoms": 60, "positions_from_the_learned_potential_A": [[-2.3, 9.4, 7.5], [-4.61, 8.07, 6.68], [-4.61, 6.68, 9.1], [-6.91, 4.98, 9.27], [-2.3, 9.83, 11.53], [-4.61, 8.2, 11.53], [-4.61, 6.56, 13.83], [-2.3, 11.46, 13.83], [-2.3, 9.83, 16.13], [-4.61, 8.2, 16.13], [-4.61, 6.56, 18.44], [-2.3, 11.46, 18.44], [-2.3, 9.83, 20.74], [-4.61, 8.2, 20.74], [-4.61, 6.56, 23.05], [-2.3, 11.46, 23.05], [-2.33, 9.93, 25.45], [-4.63, 8.29, 25.32], [-4.5, 6.12, 27.02], [-2.32, 11.46, 27.84], [-6.91, 9.4, 7.5], [0.0, 1.51, 6.68], [0.0, 0.12, 9.1], [2.31, 4.98, 9.27], [2.3, 3.28, 11.53], [-0.0, 1.65, 11.53], [0.0, 0.0, 13.83], [2.3, 4.91, 13.83], [2.3, 3.28, 16.13], [-0.0, 1.65, 16.13], [0.0, 0.0, 18.44], [2.3, 4.91, 18.44], [2.3, 3.28, 20.74], [-0.0, 1.65, 20.74], [0.0, 0.0, 23.05], [2.3, 4.91, 23.05], [2.29, 3.41, 25.48], [0.03, 1.69, 25.32], [-4.71, 12.69, 27.12], [2.27, 4.77, 27.96], [-2.3, 2.85, 7.5], [0.0, 8.07, 6.68], [0.0, 6.68, 9.1], [-2.3, 4.98, 9.27], [-2.3, 3.28, 11.53], [0.0, 8.2, 11.53], [0.0, 6.56, 13.83], [-2.3, 4.91, 13.83], [-2.3, 3.28, 16.13], [0.0, 8.2, 16.13], [0.0, 6.56, 18.44], [-2.3, 4.91, 18.44], [-2.3, 3.28, 20.74], [0.0, 8.2, 20.74], [0.0, 6.56, 23.05], [-2.3, 4.91, 23.05], [-2.31, 3.25, 25.31], [-0.04, 8.24, 25.34], [0.0, 6.13, 27.12], [-2.26, 4.67, 27.71], [3.69, 5.63, 53.8], [-1.13, 1.66, 52.9], [-6.52, 5.51, 52.94], [0.66, 7.76, 51.7], [-4.07, 11.14, 51.68], [-4.53, 4.07, 50.75], [-0.3, 1.08, 50.52], [-2.26, 9.82, 49.62], [1.59, 7.07, 49.38], [-3.33, 3.21, 48.55], [-4.47, 11.4, 47.56], [-6.49, 5.47, 46.77], [-1.06, 1.6, 46.57], [-1.46, 9.28, 45.63], [3.49, 5.75, 45.36], [-3.09, 3.07, 44.65], [-7.35, 6.09, 44.39], [1.47, 7.21, 43.46], [-2.34, 9.89, 43.25], [-4.34, 3.98, 42.45], [3.72, 5.61, 41.47], [-1.19, 1.7, 40.69], [-6.61, 5.59, 40.48], [0.71, 7.74, 39.54], [-4.24, 11.26, 39.26], [-4.57, 4.11, 38.57], [-0.32, 1.09, 38.3], [-2.21, 9.8, 37.36], [1.58, 7.12, 37.16], [-3.33, 3.21, 36.36], [-4.48, 11.38, 35.38], [-6.48, 5.4, 34.57], [-1.11, 1.59, 34.35], [-1.48, 9.27, 33.48], [3.51, 5.71, 33.18], [-2.95, 2.95, 32.32], [-7.39, 6.12, 32.24], [1.56, 7.16, 31.01], [-2.34, 9.88, 31.09], [-4.43, 3.92, 30.25], [1.38, 2.35, 53.8], [1.18, 4.94, 52.9], [-4.21, 8.79, 52.94], [-1.64, 4.48, 51.7], [-6.38, 7.86, 51.68], [-2.23, 7.35, 50.75], [2.0, 4.36, 50.52], [-4.57, 6.55, 49.62], [-0.71, 3.8, 49.38], [-1.02, 6.49, 48.55], [-6.78, 8.12, 47.56], [-4.18, 8.75, 46.77], [1.25, 4.87, 46.57], [-3.76, 6.0, 45.63], [1.18, 2.47, 45.36], [-0.79, 6.35, 44.65], [-5.05, 9.36, 44.39], [-0.84, 3.93, 43.46], [-4.64, 6.62, 43.25], [-2.04, 7.25, 42.45], [1.42, 2.33, 41.47], [1.12, 4.97, 40.69], [-4.31, 8.86, 40.48], [-1.6, 4.46, 39.54], [-6.54, 7.98, 39.26], [-2.27, 7.38, 38.57], [1.99, 4.37, 38.3], [-4.52, 6.52, 37.36], [-0.72, 3.84, 37.16], [-1.02, 6.49, 36.36], [-6.79, 8.12, 35.42], [-4.17, 8.69, 34.57], [1.19, 4.92, 34.32], [-3.75, 5.98, 33.41], [1.23, 2.41, 33.23], [-0.63, 6.25, 32.24], [-5.12, 9.35, 32.23], [-0.76, 3.86, 31.07], [-4.64, 6.58, 31.06], [-2.09, 7.32, 30.15]], "relaxed_positions_A": [[-2.3, 9.4, 7.5], [-4.61, 8.07, 6.68], [-4.61, 6.68, 9.1], [-6.91, 4.98, 9.27], [-2.3, 9.83, 11.53], [-4.61, 8.2, 11.53], [-4.61, 6.56, 13.83], [-2.3, 11.46, 13.83], [-2.3, 9.83, 16.13], [-4.61, 8.2, 16.13], [-4.61, 6.56, 18.44], [-2.3, 11.46, 18.44], [-2.3, 9.83, 20.74], [-4.61, 8.2, 20.74], [-4.61, 6.56, 23.05], [-2.3, 11.46, 23.05], [-2.3, 9.93, 25.46], [-4.61, 8.29, 25.3], [-4.5, 6.11, 27.0], [-2.3, 11.47, 27.81], [-6.91, 9.4, 7.5], [0.0, 1.51, 6.68], [0.0, 0.12, 9.1], [2.31, 4.98, 9.27], [2.3, 3.28, 11.53], [0.0, 1.65, 11.53], [0.0, 0.0, 13.83], [2.3, 4.91, 13.83], [2.3, 3.28, 16.13], [0.0, 1.65, 16.13], [0.0, 0.0, 18.44], [2.3, 4.91, 18.44], [2.3, 3.28, 20.74], [0.0, 1.65, 20.74], [0.0, 0.0, 23.05], [2.3, 4.91, 23.05], [2.31, 3.4, 25.48], [0.04, 1.7, 25.3], [-4.69, 12.69, 27.08], [2.31, 4.77, 27.94], [-2.3, 2.85, 7.5], [0.0, 8.07, 6.68], [0.0, 6.68, 9.1], [-2.3, 4.98, 9.27], [-2.3, 3.28, 11.53], [0.0, 8.2, 11.53], [0.0, 6.56, 13.83], [-2.3, 4.91, 13.83], [-2.3, 3.28, 16.13], [0.0, 8.2, 16.13], [0.0, 6.56, 18.44], [-2.3, 4.91, 18.44], [-2.3, 3.28, 20.74], [0.0, 8.2, 20.74], [0.0, 6.56, 23.05], [-2.3, 4.91, 23.05], [-2.3, 3.26, 25.33], [-0.02, 8.24, 25.32], [0.03, 6.1, 27.08], [-2.26, 4.69, 27.7], [3.67, 5.64, 53.78], [-1.15, 1.67, 52.88], [-6.54, 5.52, 52.92], [0.64, 7.77, 51.68], [-4.09, 11.15, 51.66], [-4.55, 4.08, 50.73], [-0.32, 1.09, 50.5], [-2.28, 9.84, 49.6], [1.57, 7.08, 49.36], [-3.34, 3.22, 48.53], [-4.49, 11.41, 47.54], [-6.51, 5.48, 46.75], [-1.08, 1.61, 46.55], [-1.48, 9.29, 45.6], [3.47, 5.76, 45.34], [-3.11, 3.08, 44.63], [-7.37, 6.1, 44.37], [1.45, 7.22, 43.43], [-2.36, 9.9, 43.22], [-4.36, 3.99, 42.43], [3.7, 5.62, 41.45], [-1.21, 1.71, 40.67], [-6.63, 5.6, 40.46], [0.69, 7.75, 39.51], [-4.26, 11.27, 39.24], [-4.59, 4.12, 38.54], [-0.34, 1.1, 38.28], [-2.23, 9.81, 37.34], [1.56, 7.13, 37.13], [-3.34, 3.22, 36.34], [-4.5, 11.39, 35.39], [-6.48, 5.42, 34.58], [-1.11, 1.59, 34.35], [-1.48, 9.27, 33.5], [3.51, 5.71, 33.19], [-2.97, 2.95, 32.34], [-7.39, 6.11, 32.24], [1.54, 7.17, 31.03], [-2.33, 9.86, 31.11], [-4.43, 3.93, 30.26], [1.36, 2.36, 53.78], [1.16, 4.95, 52.88], [-4.23, 8.8, 52.92], [-1.66, 4.49, 51.68], [-6.4, 7.87, 51.66], [-2.25, 7.36, 50.73], [1.98, 4.37, 50.5], [-4.59, 6.56, 49.6], [-0.73, 3.81, 49.36], [-1.04, 6.5, 48.53], [-6.8, 8.13, 47.54], [-4.2, 8.76, 46.75], [1.23, 4.88, 46.55], [-3.78, 6.01, 45.6], [1.16, 2.48, 45.34], [-0.81, 6.36, 44.63], [-5.07, 9.38, 44.37], [-0.86, 3.94, 43.43], [-4.66, 6.63, 43.22], [-2.06, 7.26, 42.43], [1.4, 2.34, 41.45], [1.1, 4.98, 40.67], [-4.33, 8.87, 40.46], [-1.62, 4.47, 39.51], [-6.56, 8.0, 39.24], [-2.29, 7.39, 38.54], [1.97, 4.38, 38.28], [-4.54, 6.53, 37.34], [-0.74, 3.85, 37.13], [-1.04, 6.5, 36.34], [-6.82, 8.13, 35.43], [-4.18, 8.7, 34.6], [1.18, 4.91, 34.32], [-3.77, 5.99, 33.42], [1.22, 2.42, 33.22], [-0.64, 6.23, 32.27], [-5.11, 9.34, 32.25], [-0.77, 3.85, 31.09], [-4.64, 6.58, 31.07], [-2.1, 7.31, 30.17]], "largest_force_eV_per_A": 0.022}, "run_times": ["structure search with the learned potential PET-MAD and D3 (140 atoms): 188 s on 16 vCPUs (Intel Xeon).", "r²SCAN+rVV10 potentials and edges of a bulk crystal in our DFT code, 2 runs (4 to 20 atoms): 4 to 27 s each on 16 vCPUs (AMD EPYC).", "HSE06 band edges of a bulk crystal in our DFT code, 2 runs (4 to 20 atoms): 8 to 43 s each on 16 vCPUs (AMD EPYC).", "r²SCAN+rVV10 relaxation of a slab in our DFT code, 5 runs (60 to 140 atoms): 36 to 661 s each on 16 vCPUs (AMD EPYC, Intel Xeon).", "r²SCAN+rVV10 single point of a slab in our DFT code, 5 runs (60 to 140 atoms): 65 to 365 s each on 16 vCPUs (AMD EPYC, Intel Xeon)."]}